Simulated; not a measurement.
{"formula": "CuCo4GaSe8", "space_group": "F-43m", "property": "lattice thermal conductivity", "of": {"temperature_K": 300}, "method": {"name": "the phonons' Boltzmann equation with three-phonon, four-phonon and isotope scattering, and wave-like tunnelling between branches, on forces from r²SCAN", "program": "The DFT code, phono3py 4.13 and FourPhonon 1.3, with our own scripts for the force constants", "known_error": "In our test of r²SCAN near 300 K on 44 crystals that are bonded in three dimensions, it lay typically 13% above single crystals' measured values and 50% above polycrystals', and one in ten was off by a factor of 2."}, "notes": ["The conductivity is a mean over directions, for the perfect lattice as it is at 0 K, whether or not that survives to this temperature.", "The force constants were fitted to the forces in 56 randomly displaced supercells, with Born charges found by perturbation theory with r²SCAN.", "The strongest bonds set the cubic forces' share, which says little of a loosely held atom.", "The carriers' medians are weighted by the heat that each mode carries, and that of the free path needn't be the product of the other two. These medians follow whichever modes still carry the heat, so more scattering can raise them.", "Branches are counted from the lowest at each wavevector.", "The phonons' mesh has 729 wavevectors, and a listed mode's share of the heat is that of all its equivalent wavevectors together. The modes nearest Γ also stand for the longer waves that the mesh misses, so their shares, and those of the lowest frequencies, depend on the mesh.", "Tunnelling between branches is in the conductivity, and is left out of the shares of the heat and of the medians.", "The crystal is taken as perfectly ordered, and any mixing of its elements on one kind of site, as in a solid solution, would usually lower the conductivity, and greatly if their masses differ widely.", "An element's sites are numbered in the order in which the structure lists them.", "Wavevectors q are in the reciprocal axes of the conventional cell.", "The remaining notes are on the crystal's structure and ground state.", "r²SCAN puts Cu's and Ag's filled d levels too high, so such a compound's gap is typically 0.6 to 1.1 eV too narrow, and can close."], "values": {"conductivity_W_per_m_K": 11, "isotopically_pure_conductivity_W_per_m_K": 12, "conductivity_in_100_nm_grains_W_per_m_K": 5.5, "frequency_below_which_heat_is_carried_in_100_nm_grains_cm-1": {"50%": 66, "90%": 141}, "percent_of_heat_by_the_lowest_three_branches_in_100_nm_grains": 74, "lattice_thermal_diffusivity_mm2_per_s": 5.5, "isochoric_heat_capacity_MJ_per_m3_K": 2.09, "heat_carriers": {"median_free_path_nm": 110, "median_speed_km_per_s": 2.6, "median_lifetime_ps": 36, "percent_of_heat_capacity_that_carries_half_the_heat": 1.1}, "frequency_below_which_heat_is_carried_cm-1": {"50%": 52, "90%": 119}, "percent_of_heat_by_frequency_cm-1": {"0 to 20": 9, "20 to 40": 25, "40 to 60": 27, "60 to 80": 22, "80 to 100": 5, "100 to 120": 2, "120 to 140": 5, "140 to 160": 3, "over 160": 3}, "percent_of_heat_by_branch": {"1": 31, "2": 34, "3": 21, "4": 1, "5": 1, "6": 0, "7 to 42": 10}, "modes_that_carry_the_most_heat": [{"branch": 3, "at": "q = (1/9, 1/9, 1/9)", "equivalent_wavevectors": 8, "frequency_cm-1": 33, "speed_km_per_s": 5.1, "lifetime_ps": 78, "percent_of_heat": 5.9}, {"branch": 2, "at": "q = (1/9, 1/9, 1/9)", "equivalent_wavevectors": 8, "frequency_cm-1": 17, "speed_km_per_s": 2.6, "lifetime_ps": 220, "percent_of_heat": 4.4}, {"branch": 1, "at": "q = (1/9, 1/9, 1/9)", "equivalent_wavevectors": 8, "frequency_cm-1": 17, "speed_km_per_s": 2.6, "lifetime_ps": 220, "percent_of_heat": 4.4}, {"branch": 3, "at": "q = (1/3, 1/9, 1/9)", "equivalent_wavevectors": 24, "frequency_cm-1": 60, "speed_km_per_s": 4.6, "lifetime_ps": 28, "percent_of_heat": 3.6}, {"branch": 1, "at": "q = (2/9, 0, 0)", "equivalent_wavevectors": 6, "frequency_cm-1": 22, "speed_km_per_s": 2.9, "lifetime_ps": 210, "percent_of_heat": 3.6}, {"branch": 2, "at": "q = (2/9, 0, 0)", "equivalent_wavevectors": 6, "frequency_cm-1": 22, "speed_km_per_s": 2.9, "lifetime_ps": 210, "percent_of_heat": 3.6}, {"branch": 3, "at": "q = (2/9, 2/9, 0)", "equivalent_wavevectors": 12, "frequency_cm-1": 52, "speed_km_per_s": 4.7, "lifetime_ps": 37, "percent_of_heat": 2.8}, {"branch": 2, "at": "q = (1/3, 1/9, 1/9)", "equivalent_wavevectors": 24, "frequency_cm-1": 35, "speed_km_per_s": 2.7, "lifetime_ps": 61, "percent_of_heat": 2.7}], "heat_capacity_weighted_anharmonic_linewidth_percent_of_frequency": 0.64, "cubic_forces_at_classical_thermal_displacements_percent_of_harmonic": 15, "four_phonon_percent_of_heat_carrying_phonons_scattering": 4, "tunnelling_percent_of_conductivity": 2}, "structure": {"cell": {"a": 10.076}, "sites": [["Cu", "4a", 0, 0, 0], ["Co", "16e", 0.6278, 0.6278, 0.6278], ["Ga", "4c", 0.25, 0.25, 0.25], ["Se", "16e", 0.3888, 0.3888, 0.3888], ["Se", "16e", 0.8617, 0.8617, 0.8617]], "relaxed_in": "r²SCAN", "starting_structure": "a guess, made by putting other elements into another crystal's structure, and relaxing or resizing it with learned potentials"}, "ground_state": {"method": "r²SCAN", "program": "dft", "energy_above_hull_meV_per_atom": 8, "magnetic_order": "none"}, "notes_on_the_results": {"notes": ["The conductivity would be 4% higher without four-phonon scattering, and 1% lower in the relaxation-time approximation.", "Our own correction for the longest sound waves, which phono3py's mesh samples poorly, gives 12% of the conductivity.", "The grains' walls are taken to scatter every phonon. The conductivity in grains includes 0.19 W/(m K) of tunnelling, which was calculated again with the walls' scattering added to the modes' widths.", "By the fitted force constants, the lowest optical mode at Γ is 107 cm⁻¹, with 41% of its kinetic energy on Cu, 35% on Se (21% on Se1 and 14% on Se2) and 23% on Ga; and the lowest mode of the waves that double the cell, at L, is 60 cm⁻¹, moving the atoms mostly across the wavevector, with 66% of its kinetic energy on Se (34% on Se2 and 32% on Se1) and 23% on Co. A mode can be low because its atoms are heavy, so these shares needn't show which atom is held most loosely.", "A separate calculation of its harmonic spectrum, by frozen waves, found no imaginary mode at its own wavevectors."]}, "run_times": {"this_property": ["Drawing of randomly displaced supercells: 1 s on 4 vCPUs (AMD EPYC).", "r²SCAN single point, 60 runs: from 22 s (42 atoms, 24 k-points) to 1.7 min (70 atoms, 24 k-points) on 16 vCPUs (AMD EPYC), summing to 52 min.", "r²SCAN DFPT permittivity and Born charges with their ground state (14 atoms, 6×6×6 k-mesh, further k-points of its own for the field's response): 29 s on 16 vCPUs (AMD EPYC).", "phono3py and FourPhonon, phonon Boltzmann transport with three-phonon scattering and randomly sampled four-phonon processes, after a fit of force constants to given forces (14 atoms, 729 three-phonon q-points): 3.1 min on 16 vCPUs (AMD EPYC).", "Together these used 15 vCPU-hours."]}}